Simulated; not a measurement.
{"material": "R-3m PtCoO₂(0001) on P-4m2 InGaSb₂(100) [zincblende (110)]", "family": "metals on semiconductors and insulators", "design": {"substrate": "InGaSb2", "film": "PtCoO2", "fit": 1}, "method": "One abrupt interface between two stoichiometric slabs in vacuum, at 0 K, with the film strained to the substrate. Indices are on the axes of each space group's standard setting. Each crystal was relaxed beforehand in r²SCAN+rVV10 in VASP. The learned potential PET-MAD ranked its faces and endings, and with D3 chose the arrangement, and but for magnetic metals and some other magnets set the film's thinning and inner displacements and each slab's far face, which DFT holds as they are. r²SCAN+rVV10 in our DFT code (PAW, 480 eV, dipole correction) relaxed up to 6 Å on each side of the interface, and the same atoms of each slab alone, for up to three pairs of endings. The values are those of the pair with the highest work of separation less the cost of its two cuts, which is the potential's less what the bare slabs gain in DFT. Band edges are those of the unstrained bulk crystals in HSE06, plus any spin–orbit shift from r²SCAN in VASP, lined up by the atoms' potentials in each slab's middle, and followed to the interface along any field there.", "check_against_measurements": {"summary": "The barriers were compared with published measurements on 249 pairs, whatever face was measured and with a pair's two barriers related by its measured gap, and were 0.45 eV off for electrons and 0.53 for holes (root mean square), with the largest misses on wide gaps. Their differences between two substrates under one metal beat predicting none, though for electrons only narrowly without the gaps of over 5 eV, but those between two metals on one substrate didn't: they were 0.44 eV off against 0.38, though 70% of those measured at 0.2 eV or more had the right sign. The works were compared with those of 62 pairs, mostly from liquid drops on ceramics or glass and then raised by 28% (the median by which the solid metals' calculated surface energies exceed their liquids' measured surface tensions), and were 0.76 J/m² too high on average, most of all on nitrides, SiC and diamond, and their differences were worse than predicting none (1.04 against 0.54 J/m²). The dipole is unchecked. Where two metals' barriers were calculated to differ by 0.65 eV or more, the measured difference was typically a third of that, so a ranking of metals is the calculation's, and may not hold in real contacts. The 25 electron barriers that were calculated at 0.6 eV or less, with 1.5 eV or more for holes, were 0.5 eV too low on average. About a fifth of the library was added after this comparison: most of its magnets, ordered alloys and semimetals, every crystal of over 24 atoms, and those with Pr, Nd or a noble gas. Eleven electron barriers with those metals, seven of them Cr's, were then 0.77 eV off, or 0.43 without Cr on BN, which was 2.2 eV too low. Three more were stopped unfinished.", "properties": {"electron barrier": {"bar": "missed, with an error in a change of substrate of 0.63 eV, against a bar of 0.40 and 1.31 for predicting no change", "least_change_taken_as_resolved": "0.65 eV"}, "hole barrier": {"bar": "missed, with an error in a change of substrate of 0.80 eV, against a bar of 0.40 and 1.71 for predicting no change", "least_change_taken_as_resolved": "0.8 eV"}}, "failed": {"a barrier's change between two metals on one substrate": "an error of 0.44 eV, against a bar of 0.40 and 0.38 for predicting no change", "work of separation": "an error in a change of 1.04 J/m², against a bar of 0.45 and 0.54 for predicting no change"}}, "known_limit": "Against measurements of liquid metals on crystals with a gap, this method's works of separation did worse than predicting no change. They are those of ideal, clean faces, and can be many times the measured ones, above all on diamond, SiC and nitrides.", "warnings": ["Under this face, InGaSb₂'s ordered cell has planes with unlike shares of In and Ga, where a random alloy's are alike. So its bare levels and the values belong to this ordering and ending, and needn't be the alloy's.", "InGaSb₂ is a small ordered cell, which stands for a crystal whose mixed atoms are usually disordered. Its gap and band edges may differ from a random one's by a few tenths of an eV.", "Nothing tests how far the two crystals would react in time, or whether this interface could be grown. Other faces, endings or oxygen contents can give very different values."], "caution": "Some of these results are doubtful; see the notes after them.", "substrate": {"formula": "InGaSb2", "space_group": "P-4m2", "lattice_lengths_A": [4.445, 4.445, 6.388], "face": "(100)", "cells_in_the_ending": 1, "outer_planes_before_relaxing": "GaSb, InSb at 2.2 Å", "on_the_relaxed_bare_face": "each element's outermost atom lies at a depth of 0.0 Å for Sb, 0.9 Å for Ga and 2.4 Å for In", "hse06_gap_eV": 0.11, "r2scan_rvv10_gap_without_spin_orbit_coupling_eV": 0.06, "spin_orbit_coupling_included": true, "bare_ionisation_energy_eV": 4.59, "bare_electron_affinity_eV": 4.47}, "film": {"formula": "PtCoO2", "space_group": "R-3m", "lattice_lengths_A": [2.815, 2.815, 17.819], "face": "(0001)", "cells_in_the_ending": 1, "outer_planes_before_relaxing": "Pt, O at 2.0 Å, Co at 3.0 Å", "on_the_relaxed_bare_face": "each element's outermost atom lies at a depth of 0.0 Å for Pt, 2.0 Å for O and 3.0 Å for Co", "note": "The lattice lengths are the unstrained crystal's, and the bare levels the strained film's.", "bare_work_function_eV": 5.08}, "fit": "16 cells of PtCoO₂(0001) on 4 of InGaSb₂(100), with [4-510] along [011], in 113.6 Å² and 208 atoms; the film is strained by +4.5% and −1.1% in the plane and −0.4% along its normal", "values": {"electron_barrier_eV": -0.17, "hole_barrier_eV": 0.28, "work_of_separation_J_per_m2": 3.61, "shortest_distance_across_A": 2.3, "interface_dipole_eV": 0.77}, "standard_errors": {"work_of_separation_J_per_m2": 0.02, "electron_barrier_eV": 0.21, "hole_barrier_eV": 0.21, "interface_dipole_eV": 0.24, "shortest_distance_across_A": 0.08}, "definitions": {"electron_barrier_eV": "The substrate's conduction edge less the Fermi level.", "hole_barrier_eV": "The Fermi level less the substrate's valence edge.", "work_of_separation_J_per_m2": "The energy to part the interface into two relaxed slabs, with the film still strained.", "shortest_distance_across_A": "The shortest distance between an atom of the substrate and one of the film.", "interface_dipole_eV": "How far joining raises the film's levels against the substrate's, from where a common vacuum level puts them.", "standard_errors": "Rough allowances for tied endings, a field in a slab, charge in r²SCAN's bands or a semimetal's gap on the k-mesh. They aren't statistical, and leave out the method's own error."}, "search": ["the learned potential PET-MAD, with D3's dispersion, relaxed 64 placings of 4 pairs of endings, and has a work of separation of 3.25 J/m² for this one", "InGaSb₂ ends, before relaxing and in one cell of its face, in GaSb, InSb at 2.2 Å", "PtCoO₂ ends, before relaxing and in one cell of its face, in Pt, O at 2.0 Å, Co at 3.0 Å", "InGaSb₂'s indices are on its ordered cell's axes, and its (100) is the (110) face of its parent zincblende"], "other_endings": ["in the same DFT with InGaSb₂ ending in InSb, GaSb at 2.2 Å, which ranks 0.04 J/m² behind: electron barrier −0.29 eV, hole barrier 0.41 eV, dipole +1.05 eV and work of separation 3.56 J/m², with a bare ionisation energy of 4.44 eV for InGaSb₂ and Pt–Sb nearest across (its joined cell's furthest atom, of In, moved 1.48 Å; less sure, for charge in r²SCAN's own bands, a negative barrier, a rearranged joined cell and the start of a reaction or of mixing)", "another pair of endings ties with the first, in this ranking or in the potential's alone, so its values could have come first"], "bonding": "shortest distance across 2.30 Å (Pt–Ga, the film's atom first); contacts within 1.17 times their covalent radii and 0.7 Å of both atoms' shortest: Pt–Ga 10.6 per nm² at 2.30–2.72 Å, Pt–Sb 10.6 per nm² at 2.47–2.72 Å", "structure": {"cell_A": [[4.445, 6.388, 0.0], [-13.334, 6.388, 0.0], [0.0, 0.0, 46.08]], "symbols": "In Sb Ga Sb In Sb Ga Sb In Sb Ga Sb In Sb Ga Sb In Sb Ga Sb In Sb Ga Sb In Sb Ga Sb In Sb Ga Sb In Sb Ga Sb In Sb Ga Sb In Sb Ga Sb In Sb Ga Sb In Sb Ga Sb In Sb Ga Sb In Sb Ga Sb In Sb Ga Sb In Sb Ga Sb In Sb Ga Sb In Sb Ga Sb In Sb Ga Sb O Co O Pt O Co O Pt O Co O Pt O Co O Pt O Co O Pt O Co O Pt O Co O Pt O Co O Pt O Co O Pt O Co O Pt O Co O Pt O Co O Pt O Co O Pt O Co O Pt O Co O Pt O Co O Pt O Co O Pt O Co O Pt O Co O Pt O Co O Pt O Co O Pt O Co O Pt O Co O Pt O Co O Pt O Co O Pt O Co O Pt O Co O Pt O Co O Pt O Co O Pt O Co O Pt O Co O Pt O Co O Pt", "substrate_atoms": 80, "positions_from_the_learned_potential_A": [[-8.9, 5.94, 7.73], [-6.67, 10.85, 6.98], [-6.66, 9.63, 9.36], [-8.89, 8.14, 9.42], [-8.89, 6.39, 11.64], [-6.67, 11.07, 11.64], [-6.67, 9.58, 13.86], [-8.89, 8.1, 13.86], [-8.89, 6.39, 16.08], [-6.67, 11.07, 16.08], [-6.67, 9.58, 18.31], [-8.89, 8.1, 18.31], [-8.89, 6.39, 20.53], [-6.67, 11.07, 20.53], [-6.71, 9.6, 22.74], [-8.86, 8.05, 22.79], [-8.81, 6.21, 24.92], [-6.78, 11.17, 24.93], [-6.74, 10.46, 27.44], [-8.95, 7.81, 27.31], [-4.45, 5.94, 7.73], [-6.67, 4.46, 6.98], [-6.66, 3.25, 9.36], [-4.44, 8.14, 9.42], [-4.44, 6.39, 11.64], [-6.67, 4.68, 11.64], [-6.67, 3.19, 13.86], [-4.44, 8.1, 13.86], [-4.44, 6.39, 16.08], [-6.67, 4.68, 16.08], [-6.67, 3.19, 18.31], [-4.44, 8.1, 18.31], [-4.44, 6.39, 20.53], [-6.67, 4.68, 20.53], [-6.67, 3.2, 22.74], [-4.49, 8.16, 22.72], [-4.55, 6.42, 24.89], [-6.6, 4.47, 25.09], [-6.36, 3.14, 27.46], [-4.72, 8.07, 27.29], [-8.9, 12.33, 7.73], [2.22, 4.46, 6.98], [2.23, 3.25, 9.36], [0.0, 1.75, 9.42], [0.0, 0.0, 11.64], [2.22, 4.68, 11.64], [2.22, 3.19, 13.86], [-0.0, 1.71, 13.86], [0.0, 0.0, 16.08], [2.22, 4.68, 16.08], [2.22, 3.19, 18.31], [-0.0, 1.71, 18.31], [0.0, 0.0, 20.53], [2.22, 4.68, 20.53], [-11.1, 9.51, 22.7], [0.01, 1.66, 22.84], [-0.05, 0.21, 25.29], [2.37, 4.63, 24.91], [2.44, 3.87, 27.45], [-0.37, 2.47, 27.28], [-0.01, 5.94, 7.73], [-2.23, 4.46, 6.98], [-2.22, 3.25, 9.36], [0.0, 8.14, 9.42], [0.0, 6.39, 11.64], [-2.22, 4.68, 11.64], [-2.22, 3.19, 13.86], [0.0, 8.1, 13.86], [0.0, 6.39, 16.08], [-2.22, 4.68, 16.08], [-2.22, 3.19, 18.31], [0.0, 8.1, 18.31], [0.0, 6.39, 20.53], [-2.22, 4.68, 20.53], [-2.18, 3.14, 22.7], [0.01, 8.14, 22.72], [0.06, 6.2, 24.69], [-2.31, 4.76, 24.85], [-2.49, 4.73, 27.48], [0.15, 7.13, 27.37], [-9.79, 5.18, 39.1], [-4.98, 9.96, 38.25], [-4.63, 8.35, 37.27], [-4.63, 8.36, 35.29], [-4.63, 8.36, 33.29], [-9.84, 5.15, 32.36], [-5.03, 9.95, 31.39], [-5.04, 9.94, 29.19], [-3.4, 9.57, 39.1], [-3.04, 7.97, 38.25], [-2.69, 6.36, 37.27], [-2.69, 6.36, 35.29], [-2.68, 6.37, 33.28], [-3.44, 9.55, 32.35], [-3.08, 7.93, 31.39], [-3.07, 8.0, 29.24], [-8.96, 7.97, 39.1], [-8.6, 6.37, 38.25], [-8.25, 4.76, 37.27], [-8.24, 4.76, 35.29], [-8.25, 4.76, 33.31], [-9.01, 7.95, 32.34], [-8.65, 6.31, 31.44], [-8.66, 6.32, 29.3], [-7.01, 5.98, 39.1], [-6.65, 4.37, 38.25], [-1.86, 9.15, 37.27], [-1.86, 9.16, 35.29], [-1.85, 9.15, 33.29], [-7.07, 5.95, 32.39], [-6.71, 4.37, 31.47], [-6.7, 4.5, 29.33], [-5.07, 3.98, 39.1], [-4.71, 2.38, 38.25], [0.09, 7.15, 37.27], [0.09, 7.16, 35.29], [0.09, 7.16, 33.29], [-5.11, 3.96, 32.36], [-4.75, 2.37, 31.39], [-4.77, 2.41, 29.25], [-3.12, 1.98, 39.1], [1.68, 6.77, 38.25], [2.03, 5.16, 37.27], [2.03, 5.16, 35.29], [2.03, 5.16, 33.3], [-3.17, 1.96, 32.35], [1.66, 6.73, 31.43], [1.67, 6.71, 29.31], [3.27, 6.38, 39.1], [-9.71, 11.16, 38.25], [-9.36, 9.55, 37.27], [-9.36, 9.55, 35.29], [-9.36, 9.56, 33.28], [3.23, 6.34, 32.38], [-9.74, 11.15, 31.44], [-9.68, 11.22, 29.26], [-8.12, 10.77, 39.1], [-7.76, 9.16, 38.25], [-7.41, 7.55, 37.27], [-7.41, 7.56, 35.29], [-7.42, 7.58, 33.29], [-8.16, 10.75, 32.35], [-7.81, 9.15, 31.38], [-7.82, 9.12, 29.22], [-6.18, 8.77, 39.1], [-5.82, 7.17, 38.25], [-5.47, 5.56, 37.27], [-5.47, 5.56, 35.29], [-5.46, 5.57, 33.31], [-6.22, 8.75, 32.34], [-5.9, 7.12, 31.43], [-5.85, 7.11, 29.31], [-4.23, 6.77, 39.1], [-3.87, 5.17, 38.25], [-3.52, 3.56, 37.27], [-3.52, 3.57, 35.29], [-3.52, 3.57, 33.29], [-4.28, 6.75, 32.35], [-3.95, 5.15, 31.43], [-3.97, 5.15, 29.26], [-2.29, 4.78, 39.1], [-1.93, 3.18, 38.25], [-1.58, 1.56, 37.27], [-1.58, 1.57, 35.29], [-1.58, 1.58, 33.3], [-2.35, 4.75, 32.34], [-2.01, 3.13, 31.4], [-1.98, 3.08, 29.24], [-0.34, 2.78, 39.1], [0.02, 1.18, 38.25], [-8.52, 12.34, 37.27], [-8.52, 12.35, 35.29], [-8.51, 12.35, 33.31], [-0.4, 2.76, 32.34], [-0.03, 1.11, 31.45], [-0.02, 1.07, 29.32], [-11.73, 7.17, 39.1], [-11.37, 5.57, 38.25], [-6.58, 10.35, 37.27], [-6.58, 10.35, 35.29], [-6.57, 10.35, 33.29], [-11.78, 7.15, 32.37], [-11.42, 5.56, 31.45], [-11.42, 5.58, 29.26], [-1.45, 7.57, 39.1], [-1.1, 5.97, 38.25], [-0.75, 4.36, 37.27], [-0.74, 4.36, 35.29], [-0.75, 4.37, 33.28], [-1.5, 7.55, 32.33], [-1.16, 5.93, 31.38], [-1.16, 5.93, 29.21], [0.49, 5.58, 39.1], [0.85, 3.97, 38.25], [1.2, 2.36, 37.27], [1.2, 2.37, 35.29], [1.2, 2.39, 33.29], [0.44, 5.55, 32.34], [0.79, 3.95, 31.39], [0.78, 3.87, 29.23], [2.43, 3.58, 39.1], [-10.54, 8.37, 38.25], [-10.19, 6.76, 37.27], [-10.19, 6.76, 35.29], [-10.18, 6.77, 33.3], [2.39, 3.56, 32.33], [-10.62, 8.33, 31.39], [-10.59, 8.31, 29.22]], "relaxed_positions_A": [[-8.9, 5.94, 7.73], [-6.67, 10.85, 6.98], [-6.66, 9.63, 9.36], [-8.89, 8.14, 9.42], [-8.89, 6.39, 11.64], [-6.67, 11.07, 11.64], [-6.67, 9.58, 13.86], [-8.89, 8.1, 13.86], [-8.89, 6.39, 16.08], [-6.67, 11.07, 16.08], [-6.67, 9.58, 18.31], [-8.89, 8.1, 18.31], [-8.89, 6.39, 20.53], [-6.67, 11.07, 20.53], [-6.71, 9.63, 22.75], [-8.86, 8.05, 22.78], [-8.82, 6.22, 24.93], [-6.78, 11.15, 24.97], [-6.78, 10.48, 27.51], [-8.94, 7.72, 27.37], [-4.45, 5.94, 7.73], [-6.67, 4.46, 6.98], [-6.66, 3.25, 9.36], [-4.44, 8.14, 9.42], [-4.44, 6.39, 11.64], [-6.67, 4.68, 11.64], [-6.67, 3.19, 13.86], [-4.44, 8.1, 13.86], [-4.44, 6.39, 16.08], [-6.67, 4.68, 16.08], [-6.67, 3.19, 18.31], [-4.44, 8.1, 18.31], [-4.44, 6.39, 20.53], [-6.67, 4.68, 20.53], [-6.69, 3.23, 22.75], [-4.49, 8.17, 22.71], [-4.54, 6.45, 24.89], [-6.6, 4.49, 25.08], [-6.32, 3.19, 27.5], [-4.73, 8.01, 27.36], [-8.9, 12.33, 7.73], [2.22, 4.46, 6.98], [2.23, 3.25, 9.36], [0.0, 1.75, 9.42], [0.0, 0.0, 11.64], [2.22, 4.68, 11.64], [2.22, 3.19, 13.86], [0.0, 1.71, 13.86], [0.0, 0.0, 16.08], [2.22, 4.68, 16.08], [2.22, 3.19, 18.31], [0.0, 1.71, 18.31], [0.0, 0.0, 20.53], [2.22, 4.68, 20.53], [-11.05, 9.56, 22.72], [0.03, 1.73, 22.77], [-0.06, 0.21, 25.13], [2.3, 4.67, 24.93], [2.49, 3.9, 27.49], [-0.37, 2.3, 27.33], [-0.01, 5.94, 7.73], [-2.23, 4.46, 6.98], [-2.22, 3.25, 9.36], [0.0, 8.14, 9.42], [0.0, 6.39, 11.64], [-2.22, 4.68, 11.64], [-2.22, 3.19, 13.86], [0.0, 8.1, 13.86], [0.0, 6.39, 16.08], [-2.22, 4.68, 16.08], [-2.22, 3.19, 18.31], [0.0, 8.1, 18.31], [0.0, 6.39, 20.53], [-2.22, 4.68, 20.53], [-2.2, 3.18, 22.71], [-0.0, 8.16, 22.68], [0.02, 6.27, 24.69], [-2.3, 4.76, 24.87], [-2.49, 4.7, 27.52], [0.14, 7.1, 27.4], [-9.79, 5.15, 39.17], [-4.99, 9.93, 38.32], [-4.64, 8.32, 37.34], [-4.63, 8.33, 35.37], [-4.64, 8.33, 33.36], [-9.83, 5.13, 32.43], [-5.03, 9.92, 31.45], [-5.05, 9.85, 29.32], [-3.4, 9.54, 39.17], [-3.04, 7.94, 38.32], [-2.69, 6.33, 37.34], [-2.69, 6.33, 35.37], [-2.68, 6.34, 33.36], [-3.44, 9.52, 32.41], [-3.08, 7.91, 31.45], [-3.08, 7.96, 29.32], [-8.96, 7.94, 39.17], [-8.6, 6.34, 38.32], [-8.25, 4.73, 37.34], [-8.25, 4.73, 35.37], [-8.25, 4.72, 33.38], [-9.01, 7.92, 32.4], [-8.64, 6.27, 31.51], [-8.64, 6.31, 29.4], [-7.01, 5.95, 39.17], [-6.65, 4.34, 38.32], [-1.86, 9.12, 37.34], [-1.86, 9.13, 35.37], [-1.86, 9.12, 33.37], [-7.07, 5.92, 32.47], [-6.71, 4.34, 31.54], [-6.7, 4.4, 29.42], [-5.07, 3.95, 39.17], [-4.71, 2.35, 38.32], [0.09, 7.12, 37.34], [0.09, 7.13, 35.37], [0.09, 7.13, 33.36], [-5.12, 3.93, 32.43], [-4.76, 2.34, 31.45], [-4.77, 2.34, 29.34], [-3.12, 1.95, 39.17], [1.68, 6.74, 38.32], [2.03, 5.13, 37.34], [2.03, 5.13, 35.37], [2.02, 5.13, 33.37], [-3.16, 1.93, 32.4], [1.67, 6.7, 31.48], [1.62, 6.69, 29.38], [3.27, 6.34, 39.17], [-9.71, 11.13, 38.32], [-9.36, 9.52, 37.34], [-9.36, 9.52, 35.37], [-9.36, 9.52, 33.36], [3.23, 6.32, 32.46], [-9.74, 11.13, 31.51], [-9.74, 11.13, 29.36], [-8.12, 10.74, 39.17], [-7.76, 9.13, 38.32], [-7.41, 7.52, 37.34], [-7.41, 7.53, 35.37], [-7.42, 7.56, 33.37], [-8.16, 10.72, 32.43], [-7.81, 9.12, 31.45], [-7.83, 9.07, 29.32], [-6.18, 8.74, 39.17], [-5.82, 7.14, 38.32], [-5.47, 5.53, 37.34], [-5.47, 5.53, 35.37], [-5.45, 5.54, 33.39], [-6.23, 8.72, 32.4], [-5.9, 7.08, 31.5], [-5.83, 7.09, 29.4], [-4.23, 6.74, 39.17], [-3.87, 5.14, 38.32], [-3.52, 3.53, 37.34], [-3.52, 3.54, 35.37], [-3.51, 3.54, 33.36], [-4.29, 6.72, 32.42], [-3.95, 5.11, 31.49], [-3.93, 5.09, 29.33], [-2.29, 4.75, 39.17], [-1.93, 3.15, 38.32], [-1.58, 1.53, 37.34], [-1.58, 1.54, 35.37], [-1.58, 1.56, 33.37], [-2.34, 4.73, 32.4], [-2.0, 3.11, 31.45], [-1.94, 3.05, 29.32], [-0.34, 2.75, 39.17], [0.02, 1.15, 38.32], [-8.52, 12.31, 37.34], [-8.52, 12.32, 35.37], [-8.51, 12.32, 33.39], [-0.39, 2.73, 32.4], [-0.03, 1.07, 31.53], [-0.01, 1.03, 29.42], [-11.73, 7.14, 39.17], [-11.37, 5.54, 38.32], [-6.58, 10.32, 37.34], [-6.58, 10.32, 35.37], [-6.57, 10.32, 33.37], [-11.78, 7.12, 32.45], [-11.42, 5.54, 31.52], [-11.41, 5.5, 29.37], [-1.46, 7.54, 39.17], [-1.1, 5.94, 38.32], [-0.75, 4.33, 37.34], [-0.75, 4.33, 35.37], [-0.74, 4.34, 33.35], [-1.5, 7.52, 32.4], [-1.16, 5.9, 31.44], [-1.14, 5.9, 29.28], [0.49, 5.55, 39.17], [0.85, 3.94, 38.32], [1.2, 2.33, 37.34], [1.2, 2.34, 35.37], [1.2, 2.36, 33.36], [0.44, 5.52, 32.39], [0.8, 3.92, 31.43], [0.78, 3.78, 29.29], [2.43, 3.55, 39.17], [-10.54, 8.34, 38.32], [-10.19, 6.72, 37.34], [-10.19, 6.73, 35.37], [-10.17, 6.74, 33.38], [2.39, 3.53, 32.4], [-10.62, 8.3, 31.45], [-10.55, 8.3, 29.32]], "largest_force_eV_per_A": 0.047}, "notes_on_the_results": {"warnings": ["r²SCAN inverts InGaSb₂'s bands, at least with spin–orbit coupling, so its shifts are those of its p and s levels at Γ, which were told apart once beforehand. Its edges are less sure for that.", "The Fermi level has reached r²SCAN's own conduction band, whose carriers hold it back, so the barriers are less sure. The edges are read just behind the relaxed atoms.", "A negative barrier's size isn't reliable, since the edges were corrected after the charge had settled, and the k-mesh misses the band's extremum. It means that there is little or no barrier, and that the other is about the gap.", "The joined cell has rearranged, moving an atom of Ga in InGaSb₂ by 1.6 Å, and another search could end elsewhere."]}, "run_times": ["structure search with the learned potential PET-MAD and D3 (208 atoms): 403 s on 16 vCPUs (Intel Xeon).", "r²SCAN+rVV10 potentials and edges of a bulk crystal in our DFT code (4 atoms): 4 s on 16 vCPUs (AMD EPYC).", "HSE06 band edges of a bulk crystal in our DFT code (4 atoms): 6 s on 16 vCPUs (AMD EPYC).", "r²SCAN+rVV10 relaxation of a slab in our DFT code, 5 runs (80 to 208 atoms): 81 to 2,401 s each on 16 vCPUs (AMD EPYC, Intel Xeon).", "r²SCAN+rVV10 single point of a slab in our DFT code, 5 runs (80 to 208 atoms): 75 to 653 s each on 16 vCPUs (AMD EPYC, Intel Xeon)."]}